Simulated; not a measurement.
{"material": "P2₁/c ZrO₂(11-1) on P-4m2 HgCdTe₂(001) [zincblende (100)]", "family": "junctions of semiconductors and insulators", "design": {"substrate": "HgCdTe2", "film": "ZrO2", "fit": 1}, "method": "One abrupt interface between two stoichiometric slabs in vacuum, at 0 K, with the film strained to the substrate. Indices are on the axes of each space group's standard setting. Each crystal was relaxed beforehand in r²SCAN+rVV10 in VASP. The learned potential PET-MAD ranked its faces and endings, and with D3 chose the arrangement, and but for magnetic metals and some other magnets set the film's thinning and inner displacements and each slab's far face, which DFT holds as they are. r²SCAN+rVV10 in our DFT code (PAW, 480 eV, dipole correction) relaxed up to 6 Å on each side of the interface, and the same atoms of each slab alone, for up to three pairs of endings. The values are those of the pair with the highest work of separation less the cost of its two cuts, which is the potential's less what the bare slabs gain in DFT. Band edges are those of the unstrained bulk crystals in HSE06, plus any spin–orbit shift from r²SCAN in VASP, lined up by the atoms' potentials in each slab's middle, and followed to the interface along any field there.", "check_against_measurements": {"summary": "The valence offsets were compared with published measurements on 103 pairs, whatever face was measured, and the conduction offsets on 40, many of them derived from measured gaps. They were 0.91 and 0.93 eV off (root mean square). Half of the valence offsets were within 0.38 eV, but 19 missed by over 1 eV, and the worst by 3.9 eV. Sorted afterwards, those with a face that is said to be made neutral by a partly filled plane, or with a warning of a field, did no better than predicting no change, and those with a gap of over 6 eV were about 1.2 eV off. The work and the dipole are unchecked. About a fifth of the library was added after this comparison: most of its magnets, ordered alloys and semimetals, every crystal of over 24 atoms, and those with Pr, Nd or a noble gas.", "properties": {"valence offset": {"bar": "missed, with a mean error in a change of 0.92 eV, against a bar of 0.35 and 1.76 for predicting no change", "least_change_taken_as_resolved": "0.95 eV"}, "conduction offset": {"bar": "missed, with a mean error in a change of 0.70 eV, against a bar of 0.35 and 1.42 for predicting no change", "least_change_taken_as_resolved": "0.95 eV"}}}, "warnings": ["Spin–orbit coupling may close or invert HgCdTe₂'s gap, which these edges don't allow for, so they may be out by a few tenths of an eV.", "Under this face, HgCdTe₂'s ordered cell has planes with unlike shares of Hg and Cd, where a random alloy's are alike. So its bare levels and the values belong to this ordering and ending, and needn't be the alloy's.", "HgCdTe₂ is a small ordered cell, which stands for a crystal whose mixed atoms are usually disordered. Its gap and band edges may differ from a random one's by a few tenths of an eV.", "Nothing tests how far the two crystals would react in time, or whether this interface could be grown. Other faces, endings or oxygen contents can give very different values."], "caution": "Some of these results are doubtful; see the notes after them.", "substrate": {"formula": "HgCdTe2", "space_group": "P-4m2", "lattice_lengths_A": [4.609, 4.609, 6.555], "face": "(001)", "cells_in_the_ending": 2, "outer_planes_before_relaxing": "Hg, Te₂ at 1.6 Å", "on_the_relaxed_bare_face": "each element's outermost atom lies at a depth of 0.0 Å for Hg, 0.1 Å for Te and 1.8 Å for Cd", "hse06_gap_eV": 0.43, "r2scan_rvv10_gap_without_spin_orbit_coupling_eV": 0.29, "spin_orbit_coupling_included": true, "bare_ionisation_energy_eV": 5.08, "bare_electron_affinity_eV": 4.64}, "film": {"formula": "ZrO2", "space_group": "P2_1/c", "lattice_lengths_A": [5.141, 5.22, 5.318], "face": "(11-1)", "cells_in_the_ending": 1, "outer_planes_before_relaxing": "O, O₂ at 0.5 Å, Zr₂O at 1.0 Å, Zr₂O at 1.4 Å", "on_the_relaxed_bare_face": "each element's outermost atom lies at a depth of 0.0 Å for O and 0.9 Å for Zr", "note": "The lattice lengths are the unstrained crystal's, and the bare levels the strained film's.", "hse06_gap_eV": 5.2, "r2scan_rvv10_gap_without_spin_orbit_coupling_eV": 4.13, "spin_orbit_coupling_included": true, "bare_ionisation_energy_eV": 7.97, "bare_electron_affinity_eV": 2.77}, "fit": "2 cells of ZrO₂(11-1) on 4 of HgCdTe₂(001), with [101] along [110], in 85.0 Å² and 208 atoms; the film is strained by −0.4% and −4.1% in the plane and +2.1% along its normal", "values": {"valence_offset_eV": -2.96, "conduction_offset_eV": 1.81, "work_of_separation_J_per_m2": 0.35, "shortest_distance_across_A": 2.49, "interface_dipole_eV": -0.07, "alignment": "straddling (type I), with the lower conduction edge in HgCdTe₂ and the higher valence edge in HgCdTe₂"}, "standard_errors": {}, "definitions": {"valence_offset_eV": "The film's valence edge less the substrate's.", "conduction_offset_eV": "The film's conduction edge less the substrate's.", "work_of_separation_J_per_m2": "The energy to part the interface into two relaxed slabs, with the film still strained.", "shortest_distance_across_A": "The shortest distance between an atom of the substrate and one of the film.", "interface_dipole_eV": "How far joining raises the film's levels against the substrate's, from where a common vacuum level puts them."}, "search": ["the learned potential PET-MAD, with D3's dispersion, relaxed 32 placings, and has a work of separation of 0.32 J/m² for this one", "HgCdTe₂(001) is made neutral by a partly filled outer plane, and ends, before relaxing and in 2 cells of its face, in Hg, Te₂ at 1.6 Å", "ZrO₂ ends, before relaxing and in one cell of its face, in O, O₂ at 0.5 Å, Zr₂O at 1.0 Å, Zr₂O at 1.4 Å", "HgCdTe₂'s indices are on its ordered cell's axes, and its (001) is the (100) face of its parent zincblende"], "other_endings": [], "bonding": "shortest distance across 2.49 Å (O–Hg, the film's atom first); contacts within 1.17 times their covalent radii and 0.7 Å of both atoms' shortest: Zr–Te 1.2 per nm² at 3.54 Å", "structure": {"cell_A": [[4.609, 4.609, 0.0], [-9.218, 9.218, 0.0], [0.0, 0.0, 57.6]], "symbols": "Hg Te Te Cd Cd Te Te Hg Hg Te Te Cd Cd Te Te Hg Hg Te Te Cd Cd Te Te Hg Hg Te Te Cd Cd Te Te Hg Hg Te Te Cd Cd Te Te Hg Hg Te Te Cd Cd Te Te Hg Hg Te Te Cd Cd Te Te Hg Hg Te Te Cd Cd Te Te Hg O O O Zr O Zr Zr O Zr O O O O O O Zr O Zr Zr O Zr O O O O O O Zr O Zr Zr O Zr O O O O O O Zr O Zr Zr O Zr O O O O O O Zr O Zr Zr O Zr O O O O O O Zr O Zr Zr O Zr O O O O O O Zr O Zr Zr O Zr O O O O O O Zr O Zr Zr O Zr O O O O O O Zr O Zr Zr O Zr O O O O O O Zr O Zr Zr O Zr O O O O O O Zr O Zr Zr O Zr O O O O O O Zr O Zr Zr O Zr O O O", "substrate_atoms": 64, "positions_from_the_learned_potential_A": [[0.0, 0.0, 6.64], [0.0, 6.58, 6.74], [-0.0, 2.63, 6.75], [-6.91, 11.51, 8.44], [2.3, 6.9, 8.45], [2.32, 4.6, 10.08], [-2.32, 4.6, 10.08], [0.0, 0.0, 11.73], [0.0, 4.61, 11.73], [-0.0, 6.91, 13.37], [0.0, 2.3, 13.37], [2.3, 2.3, 15.0], [2.3, 6.91, 15.0], [2.3, 4.61, 16.64], [-2.3, 4.61, 16.64], [0.0, 0.0, 18.28], [0.0, 4.61, 18.28], [-0.0, 6.91, 19.93], [0.0, 2.3, 19.93], [2.3, 2.3, 21.56], [2.3, 6.91, 21.56], [2.3, 4.61, 23.19], [-2.3, 4.61, 23.19], [0.0, 0.0, 24.84], [0.0, 4.61, 24.84], [-0.04, 6.89, 26.45], [0.04, 2.32, 26.45], [2.35, 2.36, 28.11], [2.31, 6.84, 28.0], [2.57, 4.67, 29.8], [-2.71, 4.48, 29.66], [-0.07, 4.62, 30.06], [-4.61, 4.61, 6.64], [-4.61, 11.19, 6.74], [-4.61, 7.24, 6.75], [-2.3, 6.91, 8.44], [-2.31, 11.51, 8.45], [-2.29, 9.21, 10.08], [-6.93, 9.21, 10.08], [-4.61, 4.61, 11.73], [-4.61, 9.22, 11.73], [-4.61, 11.52, 13.37], [-4.61, 6.91, 13.37], [-2.3, 6.91, 15.0], [-2.3, 11.52, 15.0], [-2.3, 9.22, 16.64], [-6.91, 9.22, 16.64], [-4.61, 4.61, 18.28], [-4.61, 9.22, 18.28], [-4.61, 11.52, 19.93], [-4.61, 6.91, 19.93], [-2.3, 6.91, 21.56], [-2.3, 11.52, 21.56], [-2.3, 9.22, 23.19], [-6.91, 9.22, 23.19], [-4.61, 4.61, 24.84], [-4.61, 9.22, 24.84], [-4.56, 11.52, 26.48], [-4.61, 6.93, 26.5], [-2.31, 6.89, 28.15], [-6.9, 6.94, 28.19], [-1.96, 9.18, 29.85], [-7.25, 9.32, 29.76], [-4.62, 9.2, 29.92], [-6.95, 9.99, 50.96], [-4.99, 13.2, 50.55], [-4.07, 9.62, 50.46], [-5.67, 11.19, 50.09], [1.86, 3.33, 50.16], [-4.19, 7.54, 49.78], [-2.37, 10.38, 49.49], [-6.24, 7.75, 49.64], [-7.86, 9.05, 49.47], [-0.03, 1.44, 48.97], [-3.92, 11.63, 48.77], [-6.46, 10.41, 48.42], [-4.14, 7.08, 47.79], [-1.98, 10.36, 47.39], [-8.17, 9.02, 47.17], [-2.68, 8.36, 46.84], [-4.31, 9.63, 46.77], [-3.6, 11.62, 46.58], [-6.31, 9.85, 46.41], [-5.59, 11.83, 46.18], [-4.92, 6.15, 46.11], [-6.32, 7.82, 45.8], [1.29, 1.85, 45.59], [-3.51, 7.46, 45.21], [-3.45, 11.13, 44.54], [-5.94, 9.82, 44.16], [-5.24, 6.15, 43.94], [-6.64, 7.83, 43.62], [-8.27, 9.08, 43.52], [1.68, 1.82, 43.33], [3.55, 4.7, 43.19], [-2.63, 8.96, 43.0], [-4.26, 10.21, 42.89], [-5.67, 11.89, 42.57], [-4.95, 8.22, 42.36], [-2.84, 11.52, 41.98], [-7.39, 10.58, 41.3], [3.94, 4.66, 40.93], [-4.57, 10.21, 40.71], [-5.97, 11.89, 40.39], [-5.3, 6.22, 40.28], [-4.57, 8.18, 40.1], [-2.7, 11.06, 39.95], [-6.57, 8.41, 39.77], [-8.21, 9.66, 39.66], [-2.69, 9.04, 39.34], [-4.29, 12.28, 39.12], [-6.78, 10.97, 38.75], [-4.42, 7.73, 38.07], [-2.32, 11.0, 37.71], [-8.53, 9.67, 37.48], [-3.01, 9.02, 37.19], [-4.65, 10.26, 37.09], [-3.93, 12.24, 36.89], [-6.64, 10.47, 36.72], [-5.93, 12.46, 36.53], [-5.27, 6.82, 36.45], [-6.68, 8.45, 36.13], [0.96, 2.51, 35.88], [-3.79, 8.08, 35.52], [-3.81, 11.74, 34.88], [-6.34, 10.43, 34.53], [-5.61, 6.83, 34.31], [-7.02, 8.43, 33.82], [-8.61, 9.74, 33.59], [1.33, 2.49, 33.8], [-3.74, 7.65, 33.54], [-2.92, 9.58, 33.28], [-4.6, 10.91, 33.24], [3.04, 3.22, 32.87], [-5.24, 8.88, 32.73], [-3.3, 12.06, 32.33], [-0.04, 7.69, 50.96], [-2.69, 6.29, 50.55], [-1.76, 2.71, 50.46], [-3.37, 4.28, 50.09], [-5.06, 5.63, 50.16], [2.72, 5.24, 49.78], [-0.07, 3.46, 49.49], [0.67, 5.45, 49.64], [-0.94, 6.74, 49.47], [-2.34, 8.36, 48.97], [-1.61, 4.72, 48.77], [0.45, 8.1, 48.42], [2.78, 4.77, 47.79], [0.33, 3.45, 47.39], [-1.25, 6.72, 47.17], [-0.37, 1.44, 46.84], [-2.01, 2.72, 46.77], [-1.29, 4.71, 46.58], [0.6, 7.55, 46.41], [-3.28, 4.92, 46.18], [1.99, 3.85, 46.11], [0.59, 5.52, 45.8], [-1.01, 8.77, 45.59], [3.4, 5.15, 45.21], [-1.14, 4.22, 44.54], [0.97, 7.52, 44.16], [1.68, 3.85, 43.94], [0.28, 5.52, 43.62], [-1.36, 6.77, 43.52], [-0.62, 8.73, 43.33], [-3.36, 7.0, 43.19], [-0.32, 2.05, 43.0], [-1.96, 3.3, 42.89], [-3.36, 4.98, 42.57], [1.96, 5.91, 42.36], [-0.54, 4.6, 41.98], [-0.48, 8.28, 41.3], [-2.97, 6.97, 40.93], [-2.27, 3.3, 40.71], [-3.67, 4.97, 40.39], [1.61, 3.92, 40.28], [2.35, 5.88, 40.1], [-0.39, 4.15, 39.95], [0.34, 6.11, 39.77], [-1.29, 7.36, 39.66], [-0.39, 2.12, 39.34], [-1.98, 5.36, 39.12], [0.13, 8.66, 38.75], [2.49, 5.42, 38.07], [-0.01, 4.09, 37.69], [-1.61, 7.36, 37.48], [-0.71, 2.11, 37.17], [-2.34, 3.35, 37.08], [-1.62, 5.32, 36.87], [0.27, 8.18, 36.72], [-3.62, 5.55, 36.54], [1.67, 4.52, 36.44], [0.24, 6.16, 36.12], [-1.34, 9.43, 35.89], [3.13, 5.79, 35.46], [-1.5, 4.82, 34.84], [0.6, 8.18, 34.52], [1.31, 4.53, 34.29], [-0.05, 6.18, 33.88], [-1.67, 7.45, 33.6], [-0.96, 9.42, 33.78], [3.16, 5.34, 33.46], [-0.58, 2.66, 33.09], [-2.27, 4.03, 33.15], [-3.85, 5.6, 32.85], [1.65, 6.63, 32.76], [-0.89, 5.22, 32.33]], "relaxed_positions_A": [[0.0, 0.0, 6.64], [0.0, 6.58, 6.74], [-0.0, 2.63, 6.75], [-6.91, 11.51, 8.44], [2.3, 6.9, 8.45], [2.32, 4.6, 10.08], [-2.32, 4.6, 10.08], [0.0, 0.0, 11.73], [0.0, 4.61, 11.73], [0.0, 6.91, 13.37], [0.0, 2.3, 13.37], [2.3, 2.3, 15.0], [2.3, 6.91, 15.0], [2.3, 4.61, 16.64], [-2.3, 4.61, 16.64], [0.0, 0.0, 18.28], [0.0, 4.61, 18.28], [0.0, 6.91, 19.93], [0.0, 2.3, 19.93], [2.3, 2.3, 21.56], [2.3, 6.91, 21.56], [2.3, 4.61, 23.19], [-2.3, 4.61, 23.19], [0.0, 0.0, 24.84], [0.0, 4.61, 24.84], [-0.05, 6.89, 26.45], [0.02, 2.32, 26.45], [2.33, 2.37, 28.08], [2.29, 6.84, 28.02], [2.59, 4.66, 29.82], [-2.7, 4.49, 29.68], [-0.06, 4.62, 30.08], [-4.61, 4.61, 6.64], [-4.61, 11.19, 6.74], [-4.61, 7.24, 6.75], [-2.3, 6.91, 8.44], [-2.31, 11.51, 8.45], [-2.29, 9.21, 10.08], [-6.93, 9.21, 10.08], [-4.61, 4.61, 11.73], [-4.61, 9.22, 11.73], [-4.61, 11.52, 13.37], [-4.61, 6.91, 13.37], [-2.3, 6.91, 15.0], [-2.3, 11.52, 15.0], [-2.3, 9.22, 16.64], [-6.91, 9.22, 16.64], [-4.61, 4.61, 18.28], [-4.61, 9.22, 18.28], [-4.61, 11.52, 19.93], [-4.61, 6.91, 19.93], [-2.3, 6.91, 21.56], [-2.3, 11.52, 21.56], [-2.3, 9.22, 23.19], [-6.91, 9.22, 23.19], [-4.61, 4.61, 24.84], [-4.61, 9.22, 24.84], [-4.57, 11.52, 26.48], [-4.63, 6.93, 26.5], [-2.32, 6.9, 28.15], [-6.91, 6.94, 28.18], [-1.99, 9.19, 29.86], [-7.28, 9.34, 29.75], [-4.65, 9.23, 29.95], [-6.94, 9.99, 50.97], [-4.98, 13.2, 50.55], [-4.06, 9.62, 50.46], [-5.66, 11.19, 50.09], [1.87, 3.33, 50.16], [-4.18, 7.54, 49.78], [-2.36, 10.37, 49.49], [-6.23, 7.75, 49.64], [-7.85, 9.05, 49.47], [-0.02, 1.44, 48.98], [-3.91, 11.63, 48.77], [-6.45, 10.41, 48.42], [-4.13, 7.07, 47.79], [-1.97, 10.36, 47.39], [-8.16, 9.02, 47.17], [-2.67, 8.36, 46.84], [-4.3, 9.63, 46.77], [-3.59, 11.62, 46.58], [-6.3, 9.85, 46.42], [-5.58, 11.83, 46.18], [-4.91, 6.15, 46.11], [-6.31, 7.82, 45.81], [1.3, 1.85, 45.59], [-3.5, 7.46, 45.21], [-3.44, 11.13, 44.54], [-5.93, 9.82, 44.16], [-5.23, 6.15, 43.94], [-6.63, 7.83, 43.62], [-8.26, 9.08, 43.52], [1.69, 1.82, 43.33], [3.56, 4.7, 43.19], [-2.62, 8.96, 43.0], [-4.25, 10.21, 42.89], [-5.66, 11.89, 42.58], [-4.95, 8.22, 42.36], [-2.83, 11.52, 41.98], [-7.38, 10.58, 41.31], [3.95, 4.66, 40.93], [-4.56, 10.21, 40.71], [-5.96, 11.88, 40.39], [-5.29, 6.22, 40.29], [-4.56, 8.18, 40.1], [-2.69, 11.06, 39.96], [-6.56, 8.41, 39.77], [-8.2, 9.66, 39.66], [-2.68, 9.03, 39.34], [-4.28, 12.28, 39.13], [-6.77, 10.97, 38.75], [-4.41, 7.72, 38.07], [-2.3, 11.0, 37.72], [-8.52, 9.67, 37.48], [-3.0, 9.03, 37.18], [-4.64, 10.26, 37.1], [-3.92, 12.24, 36.89], [-6.63, 10.47, 36.71], [-5.92, 12.46, 36.52], [-5.26, 6.82, 36.45], [-6.67, 8.45, 36.14], [0.97, 2.52, 35.88], [-3.79, 8.09, 35.52], [-3.78, 11.72, 34.89], [-6.33, 10.43, 34.53], [-5.59, 6.83, 34.31], [-7.01, 8.42, 33.82], [-8.61, 9.73, 33.64], [1.33, 2.49, 33.79], [-3.73, 7.64, 33.53], [-2.91, 9.57, 33.28], [-4.59, 10.89, 33.24], [3.06, 3.22, 32.89], [-5.24, 8.88, 32.73], [-3.29, 12.07, 32.34], [-0.03, 7.68, 50.97], [-2.68, 6.29, 50.55], [-1.75, 2.71, 50.46], [-3.36, 4.27, 50.09], [-5.05, 5.63, 50.16], [2.73, 5.24, 49.78], [-0.06, 3.46, 49.49], [0.68, 5.44, 49.64], [-0.93, 6.74, 49.47], [-2.33, 8.36, 48.98], [-1.6, 4.72, 48.77], [0.46, 8.1, 48.42], [2.79, 4.77, 47.79], [0.34, 3.45, 47.39], [-1.24, 6.72, 47.17], [-0.36, 1.44, 46.84], [-2.0, 2.72, 46.77], [-1.29, 4.71, 46.58], [0.61, 7.55, 46.42], [-3.28, 4.91, 46.18], [2.0, 3.84, 46.11], [0.6, 5.52, 45.81], [-1.0, 8.77, 45.59], [3.41, 5.15, 45.21], [-1.14, 4.21, 44.54], [0.98, 7.52, 44.16], [1.69, 3.85, 43.94], [0.29, 5.52, 43.62], [-1.35, 6.77, 43.52], [-0.61, 8.73, 43.33], [-3.35, 7.0, 43.19], [-0.31, 2.05, 43.0], [-1.95, 3.3, 42.89], [-3.35, 4.98, 42.58], [1.97, 5.91, 42.36], [-0.53, 4.6, 41.98], [-0.47, 8.27, 41.31], [-2.96, 6.97, 40.93], [-2.26, 3.3, 40.71], [-3.66, 4.97, 40.39], [1.62, 3.92, 40.29], [2.36, 5.88, 40.1], [-0.38, 4.15, 39.96], [0.35, 6.11, 39.77], [-1.28, 7.36, 39.66], [-0.38, 2.12, 39.34], [-1.97, 5.36, 39.13], [0.14, 8.66, 38.75], [2.5, 5.42, 38.07], [0.01, 4.09, 37.7], [-1.6, 7.36, 37.47], [-0.7, 2.11, 37.16], [-2.34, 3.35, 37.1], [-1.61, 5.32, 36.87], [0.28, 8.18, 36.71], [-3.61, 5.55, 36.53], [1.68, 4.52, 36.43], [0.25, 6.16, 36.13], [-1.34, 9.43, 35.89], [3.13, 5.81, 35.47], [-1.47, 4.79, 34.85], [0.61, 8.18, 34.53], [1.33, 4.52, 34.29], [-0.04, 6.17, 33.88], [-1.67, 7.45, 33.65], [-0.95, 9.42, 33.78], [3.17, 5.33, 33.44], [-0.56, 2.64, 33.06], [-2.26, 4.02, 33.16], [-3.83, 5.58, 32.87], [1.66, 6.63, 32.77], [-0.88, 5.23, 32.35]], "largest_force_eV_per_A": 0.043}, "notes_on_the_results": {"warnings": ["HgCdTe₂'s bare levels, and so the dipole, are those of its partly filled plane, and may be far from a real surface's. So may the line-up, where the crystals hardly bond.", "The joined cell has rearranged, moving an atom of Hg in HgCdTe₂ by 1.4 Å, and another search could end elsewhere.", "Alone, the slab of HgCdTe₂ has rearranged, moving an atom of Hg by 1.5 Å, much as in the joined cell. Its bare levels are that slab's, and the work is measured against it."]}, "run_times": ["structure search with the learned potential PET-MAD and D3 (208 atoms): 696 s on 16 vCPUs (AMD EPYC).", "r²SCAN+rVV10 potentials and edges of a bulk crystal in our DFT code, 2 runs (4 to 12 atoms): 4 to 6 s each on 16 vCPUs (AMD EPYC).", "HSE06 band edges of a bulk crystal in our DFT code, 2 runs (4 to 12 atoms): 7 to 8 s each on 16 vCPUs (AMD EPYC).", "r²SCAN+rVV10 relaxation of a slab in our DFT code, 3 runs (64 to 208 atoms): 96 to 2,360 s each on 16 vCPUs (AMD EPYC, Intel Xeon).", "r²SCAN+rVV10 single point of a slab in our DFT code, 3 runs (64 to 208 atoms): 86 to 587 s each on 16 vCPUs (AMD EPYC, Intel Xeon)."]}